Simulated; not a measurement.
{"series": "Adsorption of the hydrides of C, N, O and F on amorphous HfO₂ with 6.7 OH per nm²", "what_changes": "the element", "about": "These values are gathered from the members' own records, and the series may have further members that aren't given here. A pair of members is compared in the methods that have both. The methods disagree on it if two put it in opposite orders, each by more than any stated margin, and it's otherwise too close to tell if one is within that margin. Signs are counted likewise. A percentage is null where the mean size is within the margin. Agreement between methods doesn't show that they're right.", "quantities": [{"quantity": "adsorption energy, in eV", "methods_and_checks": ["Plane-wave PAW DFT, with one adsorbate in a periodic slab's cell. A learned potential proposed the poses, r²SCAN+rVV10 relaxed the best, and the other functionals took its lowest structure, which they relaxed again on metals and left as it was elsewhere, so another form may be lower in them. Each value is for the lowest structure found in which the adsorbate stays whole, counted from the clean slab and the free adsorbate, and is negative for binding. A member that reacted in every start, or in effect in its lowest structure, is missing. Reactions weren't searched for and no barrier was calculated, so a member with no remark on a lower product may be only metastable too. Members can also differ in their cell, as each one's coverage shows, and unlike surfaces in their slab's thickness and in how fully they're ended."], "members": [{"member": "CH4", "note": "0.8 per nm²; no bond to the surface, reaching below the outermost atoms; its class is unchecked against measurements", "r²SCAN+rVV10": -0.29, "rev-vdW-DF2": -0.24, "RPBE-D3": -0.33, "HSE06-D3": -0.34, "ωB97M-V": -0.32}, {"member": "NH3", "note": "0.8 per nm²; N bonded to the surface's Hf at 2.42 Å, reaching below the outermost atoms; its class is unchecked against measurements", "r²SCAN+rVV10": -1.06, "rev-vdW-DF2": -0.93, "RPBE-D3": -0.9, "HSE06-D3": -1.03, "ωB97M-V": -1.07}, {"member": "H2O", "note": "0.8 per nm²; O bonded to the surface's Hf at 2.33 Å, hydrogen-bonded, reaching below the outermost atoms; its class is unchecked against measurements", "r²SCAN+rVV10": -0.96, "rev-vdW-DF2": -0.8, "RPBE-D3": -0.66, "HSE06-D3": -0.85, "ωB97M-V": -0.9}, {"member": "HF", "note": "0.8 per nm²; H bonded to the surface's O at 1.25 Å, hydrogen-bonded, with 1 F–H bond much stretched; the search also met a lower product of a reaction, at -1.55 eV in r²SCAN+rVV10; its class is unchecked against measurements; its own record has a doubt", "r²SCAN+rVV10": -0.97, "rev-vdW-DF2": -0.91, "RPBE-D3": -0.76, "HSE06-D3": -0.95, "ωB97M-V": -0.81}], "agreement": {"margin": 0.05, "all methods": {"on_each_member's_sign": {"agree": 4, "disagree": 0}, "on_each_pair's_order": {"agree": 4, "disagree": 1, "too_close_to_tell": 1}}, "rev-vdW-DF2 against r²SCAN+rVV10": {"on_each_member's_sign": {"agree": 4, "disagree": 0}, "on_each_pair's_order": {"agree": 4, "disagree": 0, "too_close_to_tell": 2}, "mean_difference": 0.1, "mean_absolute_difference_as_percent_of_the_mean_size": 12.2, "mean_absolute_difference_in_changes_between_members_as_percent_of_their_mean_size": 17.2}, "RPBE-D3 against r²SCAN+rVV10": {"on_each_member's_sign": {"agree": 4, "disagree": 0}, "on_each_pair's_order": {"agree": 5, "disagree": 0, "too_close_to_tell": 1}, "mean_difference": 0.157, "mean_absolute_difference_as_percent_of_the_mean_size": 21.6, "mean_absolute_difference_in_changes_between_members_as_percent_of_their_mean_size": 46.1}, "HSE06-D3 against r²SCAN+rVV10": {"on_each_member's_sign": {"agree": 4, "disagree": 0}, "on_each_pair's_order": {"agree": 5, "disagree": 0, "too_close_to_tell": 1}, "mean_difference": 0.0275, "mean_absolute_difference_as_percent_of_the_mean_size": 6.4, "mean_absolute_difference_in_changes_between_members_as_percent_of_their_mean_size": 21.1}, "ωB97M-V against r²SCAN+rVV10": {"on_each_member's_sign": {"agree": 4, "disagree": 0}, "on_each_pair's_order": {"agree": 5, "disagree": 0, "too_close_to_tell": 1}, "mean_difference": 0.045, "mean_absolute_difference_as_percent_of_the_mean_size": 7.9, "mean_absolute_difference_in_changes_between_members_as_percent_of_their_mean_size": 27.6}}}]}